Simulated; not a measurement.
{"formula": "Ag2PoI4", "space_group": "I4/m", "property": "band gap", "method": {"name": "HSE06, without phonons or spin–orbit coupling, but for the values that name the coupling", "program": "dft", "known_error": "In our tests on 80 compounds of Cu or Ag, HSE06 missed the measured gap by 0.35 eV on average, and was usually too narrow."}, "notes": ["HSE06's band edges were sought on its k-mesh, at points where the ground state's bands lie at or near their edges, and where its own levels pointed to a narrower gap. So a place that symmetry doesn't fix is usually taken from those bands, and is only rough.", "The change that spin–orbit coupling makes to the gap is from HSE06 made self-consistent with it.", "Coordinates of k are in the reciprocal axes of the conventional cell.", "The remaining notes are on the crystal's structure and ground state.", "Rough estimates, from structures that learned potentials relaxed, put some other structures of this formula higher, and DFT didn't calculate them.", "Nearly all the compounds of Po from which the hull is built are copies of like elements' compounds, so a missing competing phase is likelier than usual."], "structure": {"cell": {"a": 8.105, "c": 7.589}, "sites": [["Ag", "4d", 0, 0.5, 0.25], ["Po", "2a", 0, 0, 0], ["I", "8h", 0.194, 0.3225, 0]], "relaxed_in": "r²SCAN+rVV10", "starting_structure": "a guess, made by putting other elements into another crystal's structure, with its cell estimated from like compounds, by learned potentials and a fit to DFT's volumes"}, "values": {"band_gap_eV": 2.28, "gap_type": "indirect", "valence_top_at": "zone-boundary point k = (0.5, 0.5, 0.5)", "conduction_bottom_at": "near k = (0.53, 0.12, 0)", "least_direct_gap_eV": 2.36, "least_direct_gap_at": "near k = (0.56, 0.11, 0)", "band_gap_with_spin_orbit_eV": 2.33, "gap_type_with_spin_orbit": "indirect, but nearly direct", "least_direct_gap_with_spin_orbit_eV": 2.35}, "ground_state": {"method": "r²SCAN+rVV10", "program": "dft", "energy_above_hull_meV_per_atom": 15, "band_gap_eV": 1.73, "band_gap_with_spin_orbit_eV": 1.76, "magnetic_order": "none"}, "run_times": {"this_property": ["HSE06 single point with band energies, 2 runs (7 atoms): 15 s (3×3×3 k-mesh, bands at 5 k-points) and 24 s (32 k-points, bands at 4 k-points) on 16 vCPUs (Intel Xeon).", "HSE06+SOC single point with band energies (7 atoms, 3×3×3 k-mesh, bands at 5 k-points): 4.7 min on 16 vCPUs (Intel Xeon).", "Together these used 86 vCPU-minutes."]}}